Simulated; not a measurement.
{"series": "Wet etching by F⁻, with 3 further water molecules: Si–NH₂, with NH₂ or OH on the centre", "what_changes": "the number of OH groups on the centre", "about": "These values are gathered from the members' own records, and the series may have further members that aren't given here. A pair of members is compared in the methods that have both. The methods disagree on it if two put it in opposite orders, each by more than any stated margin, and it's otherwise too close to tell if one is within that margin. Signs are counted likewise. A percentage is null where the mean size is within the margin. Agreement between methods doesn't show that they're right.", "quantities": [{"quantity": "the free-energy barrier at 25 °C, in kJ/mol, as the largest rise from the separate reactants, their complex or an intermediate", "methods_and_checks": ["Each cluster is a free molecule, whose name gives the bond that breaks after a dash, or as atoms 1 and 2 of its SMILES, and one step's rate isn't a film's etch rate. The functionals' values are def2-TZVPD single points by PySCF 2.15.1, in SMD water unless another continuum is named, on B3LYP-D4's structures, which a learned potential proposed, and with B3LYP-D4's vibrations. Any CCSD(T) is Psi4 1.11's DLPNO, with MP2's correction to the basis limit and ωB97M-V's solvation. The separate reactants are the cluster alone, and the etchant with its waters, each at 1 mol/L but for water, which is pure. Every method's barrier is along the path whose top is the lowest found by ωB97M-V, though it may start from a minimum beside that path, and every method's highest free energy is on that same path, which needn't be the lowest by the other methods. These calculations missed their check against measurements. ωB97M-V's barriers are 13 kJ/mol (17%) off on average for molecules in water, and order 49 of 53 clearly different pairs rightly, but its differences are about as far off as the measured ones are large. Against films' etch rates it's 27 kJ/mol (30%) off for Si, Ge and their compounds, and 44 (54%) too low for metals' oxides. It orders only 24 of 35 clear pairs of films rightly, and wrongly makes nitride faster than silica in dilute HF, and Ge slower than Si in H₂O₂."], "members": [{"member": "Si(NH₂)₃–NH₂", "note": "Associative.", "ωB97M-V": 74.1, "PBE0-D3(BJ)": 75.1, "r²SCAN-D4": 67.3, "LC-ωPBE-D3(BJ)": 80.7, "CCSD(T)": 80.3, "ωB97M-V in C-PCM": 76.2}, {"member": "Si(NH₂)₂(OH)–NH₂", "note": "Associative.", "ωB97M-V": 59.7, "PBE0-D3(BJ)": 60.8, "r²SCAN-D4": 53.8, "LC-ωPBE-D3(BJ)": 65.0, "CCSD(T)": 65.6, "ωB97M-V in C-PCM": 64.8}, {"member": "Si(NH₂)(OH)₂–NH₂", "note": "Associative.", "ωB97M-V": 58.7, "PBE0-D3(BJ)": 58.7, "r²SCAN-D4": 52.3, "LC-ωPBE-D3(BJ)": 65.8, "CCSD(T)": 63.8, "ωB97M-V in C-PCM": 57.9}, {"member": "Si(OH)₃–NH₂", "note": "Associative.", "ωB97M-V": 46.0, "PBE0-D3(BJ)": 41.6, "r²SCAN-D4": 33.5, "LC-ωPBE-D3(BJ)": 49.8, "CCSD(T)": 46.9, "ωB97M-V in C-PCM": 40.8}], "agreement": {"margin": 4.0, "all methods": {"on_each_member's_sign": {"agree": 4, "disagree": 0}, "on_each_pair's_order": {"agree": 5, "disagree": 0, "too_close_to_tell": 1}}, "PBE0-D3(BJ) against ωB97M-V": {"on_each_member's_sign": {"agree": 4, "disagree": 0}, "on_each_pair's_order": {"agree": 5, "disagree": 0, "too_close_to_tell": 1}, "mean_difference": -0.575, "mean_absolute_difference_as_percent_of_the_mean_size": 2.7, "mean_absolute_difference_in_changes_between_members_as_percent_of_their_mean_size": 20.5}, "r²SCAN-D4 against ωB97M-V": {"on_each_member's_sign": {"agree": 4, "disagree": 0}, "on_each_pair's_order": {"agree": 5, "disagree": 0, "too_close_to_tell": 1}, "mean_difference": -7.9, "mean_absolute_difference_as_percent_of_the_mean_size": 13.2, "mean_absolute_difference_in_changes_between_members_as_percent_of_their_mean_size": 23.7}, "LC-ωPBE-D3(BJ) against ωB97M-V": {"on_each_member's_sign": {"agree": 4, "disagree": 0}, "on_each_pair's_order": {"agree": 5, "disagree": 0, "too_close_to_tell": 1}, "mean_difference": 5.7, "mean_absolute_difference_as_percent_of_the_mean_size": 9.6, "mean_absolute_difference_in_changes_between_members_as_percent_of_their_mean_size": 13.1}, "CCSD(T) against ωB97M-V": {"on_each_member's_sign": {"agree": 4, "disagree": 0}, "on_each_pair's_order": {"agree": 5, "disagree": 0, "too_close_to_tell": 1}, "mean_difference": 4.52, "mean_absolute_difference_as_percent_of_the_mean_size": 7.6, "mean_absolute_difference_in_changes_between_members_as_percent_of_their_mean_size": 19.6}, "ωB97M-V in C-PCM against ωB97M-V": {"on_each_member's_sign": {"agree": 4, "disagree": 0}, "on_each_pair's_order": {"agree": 5, "disagree": 0, "too_close_to_tell": 1}, "mean_difference": 0.3, "mean_absolute_difference_as_percent_of_the_mean_size": 5.5, "mean_absolute_difference_in_changes_between_members_as_percent_of_their_mean_size": 39.6}}}, {"quantity": "the path's highest free energy above the separate reactants at 25 °C, in kJ/mol", "methods_and_checks": ["Each cluster is a free molecule, whose name gives the bond that breaks after a dash, or as atoms 1 and 2 of its SMILES, and one step's rate isn't a film's etch rate. The functionals' values are def2-TZVPD single points by PySCF 2.15.1, in SMD water unless another continuum is named, on B3LYP-D4's structures, which a learned potential proposed, and with B3LYP-D4's vibrations. Any CCSD(T) is Psi4 1.11's DLPNO, with MP2's correction to the basis limit and ωB97M-V's solvation. The separate reactants are the cluster alone, and the etchant with its waters, each at 1 mol/L but for water, which is pure. Every method's barrier is along the path whose top is the lowest found by ωB97M-V, though it may start from a minimum beside that path, and every method's highest free energy is on that same path, which needn't be the lowest by the other methods. These calculations missed their check against measurements. ωB97M-V's barriers are 13 kJ/mol (17%) off on average for molecules in water, and order 49 of 53 clearly different pairs rightly, but its differences are about as far off as the measured ones are large. Against films' etch rates it's 27 kJ/mol (30%) off for Si, Ge and their compounds, and 44 (54%) too low for metals' oxides. It orders only 24 of 35 clear pairs of films rightly, and wrongly makes nitride faster than silica in dilute HF, and Ge slower than Si in H₂O₂."], "members": [{"member": "Si(NH₂)₃–NH₂", "ωB97M-V": 74.1, "PBE0-D3(BJ)": 75.1, "r²SCAN-D4": 67.3, "LC-ωPBE-D3(BJ)": 80.7, "CCSD(T)": 80.3, "ωB97M-V in C-PCM": 76.2}, {"member": "Si(NH₂)₂(OH)–NH₂", "ωB97M-V": 59.7, "PBE0-D3(BJ)": 60.8, "r²SCAN-D4": 53.8, "LC-ωPBE-D3(BJ)": 65.0, "CCSD(T)": 65.6, "ωB97M-V in C-PCM": 64.8}, {"member": "Si(NH₂)(OH)₂–NH₂", "ωB97M-V": 58.7, "PBE0-D3(BJ)": 58.7, "r²SCAN-D4": 52.3, "LC-ωPBE-D3(BJ)": 65.8, "CCSD(T)": 63.8, "ωB97M-V in C-PCM": 57.9}, {"member": "Si(OH)₃–NH₂", "ωB97M-V": 46.0, "PBE0-D3(BJ)": 41.6, "r²SCAN-D4": 33.5, "LC-ωPBE-D3(BJ)": 49.8, "CCSD(T)": 46.9, "ωB97M-V in C-PCM": 40.8}], "agreement": {"margin": 4.0, "all methods": {"on_each_member's_sign": {"agree": 4, "disagree": 0}, "on_each_pair's_order": {"agree": 5, "disagree": 0, "too_close_to_tell": 1}}, "PBE0-D3(BJ) against ωB97M-V": {"on_each_member's_sign": {"agree": 4, "disagree": 0}, "on_each_pair's_order": {"agree": 5, "disagree": 0, "too_close_to_tell": 1}, "mean_difference": -0.575, "mean_absolute_difference_as_percent_of_the_mean_size": 2.7, "mean_absolute_difference_in_changes_between_members_as_percent_of_their_mean_size": 20.5}, "r²SCAN-D4 against ωB97M-V": {"on_each_member's_sign": {"agree": 4, "disagree": 0}, "on_each_pair's_order": {"agree": 5, "disagree": 0, "too_close_to_tell": 1}, "mean_difference": -7.9, "mean_absolute_difference_as_percent_of_the_mean_size": 13.2, "mean_absolute_difference_in_changes_between_members_as_percent_of_their_mean_size": 23.7}, "LC-ωPBE-D3(BJ) against ωB97M-V": {"on_each_member's_sign": {"agree": 4, "disagree": 0}, "on_each_pair's_order": {"agree": 5, "disagree": 0, "too_close_to_tell": 1}, "mean_difference": 5.7, "mean_absolute_difference_as_percent_of_the_mean_size": 9.6, "mean_absolute_difference_in_changes_between_members_as_percent_of_their_mean_size": 13.1}, "CCSD(T) against ωB97M-V": {"on_each_member's_sign": {"agree": 4, "disagree": 0}, "on_each_pair's_order": {"agree": 5, "disagree": 0, "too_close_to_tell": 1}, "mean_difference": 4.52, "mean_absolute_difference_as_percent_of_the_mean_size": 7.6, "mean_absolute_difference_in_changes_between_members_as_percent_of_their_mean_size": 19.6}, "ωB97M-V in C-PCM against ωB97M-V": {"on_each_member's_sign": {"agree": 4, "disagree": 0}, "on_each_pair's_order": {"agree": 5, "disagree": 0, "too_close_to_tell": 1}, "mean_difference": 0.3, "mean_absolute_difference_as_percent_of_the_mean_size": 5.5, "mean_absolute_difference_in_changes_between_members_as_percent_of_their_mean_size": 39.6}}}]}